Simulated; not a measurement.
{"material": "P6/mmm LaGa₂(0001) on Pnma YScO₃(110)", "family": "metals on semiconductors and insulators", "design": {"substrate": "YScO3", "film": "LaGa2", "fit": 1}, "method": "One abrupt interface between two stoichiometric slabs in vacuum, at 0 K, with the film strained to the substrate. Indices are on the axes of each space group's standard setting. Each crystal was relaxed beforehand in r²SCAN+rVV10 in VASP. The learned potential PET-MAD ranked its faces and endings, and with D3 chose the arrangement, and but for magnetic metals and some other magnets set the film's thinning and inner displacements and each slab's far face, which DFT holds as they are. r²SCAN+rVV10 in our DFT code (PAW, 480 eV, dipole correction) relaxed up to 6 Å on each side of the interface, and the same atoms of each slab alone, for up to three pairs of endings. The values are those of the pair with the highest work of separation less the cost of its two cuts, which is the potential's less what the bare slabs gain in DFT. Band edges are those of the unstrained bulk crystals in HSE06, plus any spin–orbit shift from r²SCAN in VASP, lined up by the atoms' potentials in each slab's middle, and followed to the interface along any field there.", "check_against_measurements": {"summary": "The barriers were compared with published measurements on 249 pairs, whatever face was measured and with a pair's two barriers related by its measured gap, and were 0.45 eV off for electrons and 0.53 for holes (root mean square), with the largest misses on wide gaps. Their differences between two substrates under one metal beat predicting none, though for electrons only narrowly without the gaps of over 5 eV, but those between two metals on one substrate didn't: they were 0.44 eV off against 0.38, though 70% of those measured at 0.2 eV or more had the right sign. The works were compared with those of 62 pairs, mostly from liquid drops on ceramics or glass and then raised by 28% (the median by which the solid metals' calculated surface energies exceed their liquids' measured surface tensions), and were 0.76 J/m² too high on average, most of all on nitrides, SiC and diamond, and their differences were worse than predicting none (1.04 against 0.54 J/m²). The dipole is unchecked. Where two metals' barriers were calculated to differ by 0.65 eV or more, the measured difference was typically a third of that, so a ranking of metals is the calculation's, and may not hold in real contacts. The 25 electron barriers that were calculated at 0.6 eV or less, with 1.5 eV or more for holes, were 0.5 eV too low on average. About a fifth of the library was added after this comparison: most of its magnets, ordered alloys and semimetals, every crystal of over 24 atoms, and those with Pr, Nd or a noble gas. Eleven electron barriers with those metals, seven of them Cr's, were then 0.77 eV off, or 0.43 without Cr on BN, which was 2.2 eV too low. Three more were stopped unfinished.", "properties": {"electron barrier": {"bar": "missed, with an error in a change of substrate of 0.63 eV, against a bar of 0.40 and 1.31 for predicting no change", "least_change_taken_as_resolved": "0.65 eV"}, "hole barrier": {"bar": "missed, with an error in a change of substrate of 0.80 eV, against a bar of 0.40 and 1.71 for predicting no change", "least_change_taken_as_resolved": "0.8 eV"}}, "failed": {"a barrier's change between two metals on one substrate": "an error of 0.44 eV, against a bar of 0.40 and 0.38 for predicting no change", "work of separation": "an error in a change of 1.04 J/m², against a bar of 0.45 and 0.54 for predicting no change"}}, "known_limit": "Against measurements of liquid metals on crystals with a gap, this method's works of separation did worse than predicting no change. They are those of ideal, clean faces, and can be many times the measured ones, above all on diamond, SiC and nitrides.", "warnings": ["Nothing tests how far the two crystals would react in time, or whether this interface could be grown. Other faces, endings or oxygen contents can give very different values."], "caution": "Some of these results are doubtful; see the notes after them.", "substrate": {"formula": "YScO3", "space_group": "Pnma", "lattice_lengths_A": [5.715, 7.888, 5.417], "face": "(110)", "cells_in_the_ending": 1, "outer_planes_before_relaxing": "Y, O₂ at 0.5 Å, O at 0.9 Å, Sc₂ at 1.5 Å (the cut goes through a plane of YO₃, and leaves it partly filled, with O₂)", "on_the_relaxed_bare_face": "each element's outermost atom lies at a depth of 0.0 Å for Y, 0.1 Å for O and 1.2 Å for Sc", "hse06_gap_eV": 6.3, "r2scan_rvv10_gap_without_spin_orbit_coupling_eV": 5.03, "spin_orbit_coupling_included": true, "bare_ionisation_energy_eV": 5.86, "bare_electron_affinity_eV": -0.44}, "film": {"formula": "LaGa2", "space_group": "P6/mmm", "lattice_lengths_A": [4.283, 4.283, 4.457], "face": "(0001)", "cells_in_the_ending": 1, "outer_planes_before_relaxing": "La, Ga₂ at 2.2 Å", "on_the_relaxed_bare_face": "each element's outermost atom lies at a depth of 0.0 Å for La and 2.0 Å for Ga", "note": "The lattice lengths are the unstrained crystal's, and the bare levels the strained film's.", "bare_work_function_eV": 3.32}, "fit": "7 cells of LaGa₂(0001) on 2 of YScO₃(110), with [1-540] along [001], in 105.5 Å² and 223 atoms; the film is strained by −0.7% and −4.4% in the plane and +2.7% along its normal", "values": {"electron_barrier_eV": 2.1, "hole_barrier_eV": 4.2, "work_of_separation_J_per_m2": 1.37, "shortest_distance_across_A": 2.31, "interface_dipole_eV": 1.66}, "standard_errors": {"work_of_separation_J_per_m2": 0.01, "electron_barrier_eV": 0.26, "hole_barrier_eV": 0.26, "interface_dipole_eV": 0.59, "shortest_distance_across_A": 0.02}, "definitions": {"electron_barrier_eV": "The substrate's conduction edge less the Fermi level.", "hole_barrier_eV": "The Fermi level less the substrate's valence edge.", "work_of_separation_J_per_m2": "The energy to part the interface into two relaxed slabs, with the film still strained.", "shortest_distance_across_A": "The shortest distance between an atom of the substrate and one of the film.", "interface_dipole_eV": "How far joining raises the film's levels against the substrate's, from where a common vacuum level puts them.", "standard_errors": "Rough allowances for tied endings, a field in a slab, charge in r²SCAN's bands or a semimetal's gap on the k-mesh. They aren't statistical, and leave out the method's own error."}, "search": ["the learned potential PET-MAD, with D3's dispersion, relaxed 64 placings of 4 pairs of endings, and has a work of separation of 1.45 J/m² for this one", "YScO₃ ends, before relaxing and in one cell of its face, in Y, O₂ at 0.5 Å, O at 0.9 Å, Sc₂ at 1.5 Å (the cut goes through a plane of YO₃, and leaves it partly filled, with O₂)", "LaGa₂ ends, before relaxing and in one cell of its face, in La, Ga₂ at 2.2 Å"], "other_endings": ["in the same DFT with YScO₃ ending in O₂, YO at 0.7 Å, Sc₂ at 1.4 Å, YO at 2.1 Å (the cut goes through a plane of YO₃, and leaves it partly filled, with O₂), which ranks 0.09 J/m² behind: electron barrier 1.57 eV, hole barrier 4.73 eV, dipole +0.47 eV and work of separation 1.38 J/m², with a bare ionisation energy of 7.58 eV for YScO₃ and La–O nearest across (its joined cell's furthest atom, of O, moved 1.21 Å; less sure, for a rearranged joined cell)", "in the same DFT with LaGa₂ ending in Ga₂, La at 2.2 Å, which ranks 0.20 J/m² behind: electron barrier 2.82 eV, hole barrier 3.48 eV, dipole +2.08 eV and work of separation 1.16 J/m², with a bare work function of 4.46 eV for LaGa₂ and Ga–O nearest across (its joined cell's furthest atom, of Ga, moved 1.17 Å)", "another pair of endings ties with the first, in this ranking or in the potential's alone, so its values could have come first"], "bonding": "shortest distance across 2.31 Å (La–O, the film's atom first); contacts within 1.17 times their covalent radii and 0.7 Å of both atoms' shortest: La–O 6.6 per nm² at 2.31–2.72 Å, Ga–Y 0.9 per nm² at 3.62 Å, La–Sc 0.9 per nm² at 4.20 Å", "structure": {"cell_A": [[-10.834, 0.0, 0.0], [-5.417, -9.741, 0.0], [0.0, 0.0, 44.8]], "symbols": "Y O O O Sc Sc O Y O O O O Y O Sc Sc O Y O O O O Y O Sc Sc O Y O O O O Y O Sc Sc O Y O O O O Y O Sc Sc O Y O O O O Y O Sc Sc O Y O O O O Y O Sc Sc O Y O O O O Y O Sc Sc O O O Y Y O O O Sc Sc O Y O O O O Y O Sc Sc O Y O O O O Y O Sc Sc O Y O O O O Y O Sc Sc O Y O O O O Y O Sc Sc O Y O O O O Y O Sc Sc O Y O O O O Y O Sc Sc O Y O O O O Y O Sc Sc O O O Y Ga Ga La Ga Ga La Ga Ga La Ga Ga La Ga Ga La Ga Ga La Ga Ga La Ga Ga La Ga Ga La Ga Ga La Ga Ga La Ga Ga La Ga Ga La Ga Ga La Ga Ga La Ga Ga La Ga Ga La Ga Ga La Ga Ga La Ga Ga La Ga Ga La", "substrate_atoms": 160, "positions_from_the_learned_potential_A": [[-10.9, -9.23, 6.81], [-9.96, -1.46, 6.89], [-7.56, -9.45, 6.97], [-6.14, -7.11, 7.31], [-7.95, -7.65, 7.97], [-10.74, -2.87, 8.0], [-9.74, -8.82, 8.56], [-8.34, -0.96, 8.68], [-8.78, -5.99, 8.76], [-6.26, -4.33, 9.09], [-9.17, -3.02, 9.14], [-6.17, -1.46, 9.2], [-5.42, -6.39, 9.29], [-7.1, -8.38, 9.63], [-10.83, -9.44, 10.28], [-8.07, -4.56, 10.06], [-9.19, -0.77, 10.78], [-10.72, -2.82, 11.06], [-10.14, -7.66, 11.1], [-7.08, -6.0, 11.28], [-9.73, -4.8, 11.39], [-7.42, -3.14, 11.59], [-8.02, -8.0, 11.65], [-6.47, -0.26, 11.92], [-8.13, -1.36, 12.48], [-10.83, -6.23, 12.48], [-9.81, -2.44, 13.06], [-8.23, -4.42, 13.34], [-8.83, -9.31, 13.37], [-6.44, -7.69, 13.59], [-9.15, -6.45, 13.68], [-6.12, -4.82, 13.9], [-5.52, -9.72, 13.93], [-7.1, -1.96, 14.21], [-10.83, -3.04, 14.79], [-8.13, -7.91, 14.79], [-9.15, -4.11, 15.38], [-10.73, -6.1, 15.66], [-10.13, -1.25, 15.69], [-7.1, -9.37, 15.9], [-9.81, -8.12, 16.0], [-7.42, -6.5, 16.22], [-8.02, -1.65, 16.25], [-6.44, -3.63, 16.53], [-8.13, -4.71, 17.11], [-10.83, -9.58, 17.11], [-9.81, -5.79, 17.69], [-8.23, -7.77, 17.97], [-8.83, -2.92, 18.0], [-6.44, -1.3, 18.22], [-9.15, -0.06, 18.31], [-6.12, -8.18, 18.53], [-5.52, -3.33, 18.56], [-7.1, -5.31, 18.84], [-10.83, -6.39, 19.42], [-8.13, -1.52, 19.42], [-9.2, -7.5, 20.01], [-10.7, -9.51, 20.23], [-10.14, -4.6, 20.35], [-7.03, -2.94, 20.55], [-9.77, -1.7, 20.69], [-7.42, -0.09, 20.8], [-8.01, -4.92, 20.82], [-6.44, -7.01, 21.15], [-8.12, -8.08, 21.62], [-10.79, -3.18, 21.84], [-9.76, -9.15, 22.3], [-8.13, -1.36, 22.57], [-8.83, -6.28, 22.66], [-6.5, -4.72, 22.79], [-8.98, -3.39, 22.79], [-6.08, -1.73, 23.15], [-5.68, -6.75, 23.22], [-7.0, -8.74, 23.32], [-5.38, -0.06, 23.99], [-8.15, -4.82, 23.9], [-8.83, -0.63, 24.68], [-10.11, -7.89, 24.82], [-7.23, -6.22, 25.07], [-8.07, -8.34, 25.12], [-5.48, -9.23, 6.81], [-4.55, -1.46, 6.89], [-12.98, -9.45, 6.97], [-11.56, -7.11, 7.31], [-13.37, -7.65, 7.97], [-5.33, -2.87, 8.0], [-15.15, -8.82, 8.56], [-2.92, -0.96, 8.68], [-3.36, -5.99, 8.76], [-11.68, -4.33, 9.09], [-3.75, -3.02, 9.14], [-11.59, -1.46, 9.2], [-10.84, -6.39, 9.29], [-12.51, -8.38, 9.63], [-5.42, -9.44, 10.28], [-2.65, -4.56, 10.06], [-3.77, -0.77, 10.78], [-5.3, -2.82, 11.06], [-4.73, -7.66, 11.1], [-12.5, -6.0, 11.28], [-4.32, -4.8, 11.39], [-2.0, -3.14, 11.59], [-13.44, -8.0, 11.65], [-1.05, -0.26, 11.92], [-2.71, -1.36, 12.48], [-5.42, -6.23, 12.48], [-4.39, -2.44, 13.06], [-2.81, -4.42, 13.34], [-14.24, -9.31, 13.37], [-11.86, -7.69, 13.59], [-3.73, -6.45, 13.68], [-11.54, -4.82, 13.9], [-10.94, -9.72, 13.93], [-1.68, -1.96, 14.21], [-5.42, -3.04, 14.79], [-13.54, -7.91, 14.79], [-3.73, -4.11, 15.38], [-5.31, -6.1, 15.66], [-4.71, -1.25, 15.69], [-12.52, -9.37, 15.9], [-15.23, -8.12, 16.0], [-12.84, -6.5, 16.22], [-2.61, -1.65, 16.25], [-11.86, -3.63, 16.53], [-2.71, -4.71, 17.11], [-5.42, -9.58, 17.11], [-4.39, -5.79, 17.69], [-13.64, -7.77, 17.97], [-3.41, -2.92, 18.0], [-1.03, -1.3, 18.22], [-3.73, -0.06, 18.31], [-11.54, -8.18, 18.53], [-10.94, -3.33, 18.56], [-12.52, -5.31, 18.84], [-5.42, -6.39, 19.42], [-2.71, -1.52, 19.42], [-14.62, -7.49, 20.02], [-5.31, -9.46, 20.26], [-4.72, -4.63, 20.37], [-12.44, -2.95, 20.54], [-4.35, -1.76, 20.67], [-2.0, -0.12, 20.82], [-13.41, -4.9, 20.86], [-11.96, -6.88, 21.11], [-13.51, -8.08, 21.57], [-5.37, -3.22, 21.86], [-15.13, -9.11, 22.42], [-2.8, -1.38, 22.58], [-14.26, -6.42, 23.07], [-11.86, -4.73, 22.83], [-3.54, -3.49, 22.81], [-11.57, -1.81, 23.19], [-10.96, -6.74, 23.08], [-12.32, -8.61, 23.24], [-10.77, -0.21, 23.98], [-13.41, -4.75, 24.07], [-3.57, -0.77, 24.68], [-5.11, -8.09, 25.12], [-12.53, -6.25, 25.3], [-13.78, -8.07, 24.71], [-10.15, -1.09, 37.99], [-14.82, -8.52, 37.99], [-6.29, -8.99, 35.96], [-10.15, -1.1, 33.74], [-14.82, -8.53, 33.73], [-6.36, -9.02, 31.5], [-10.09, -1.19, 29.15], [-14.8, -8.57, 29.6], [-5.8, -8.91, 27.29], [-9.38, -5.26, 37.99], [-8.63, -2.96, 37.99], [-10.93, -3.42, 35.96], [-9.38, -5.27, 33.74], [-8.63, -2.97, 33.73], [-10.93, -3.39, 31.49], [-9.41, -5.29, 28.98], [-8.56, -3.04, 29.33], [-10.94, -3.44, 26.98], [-6.28, -2.48, 37.99], [-5.53, -0.18, 37.99], [-7.84, -0.64, 35.96], [-6.28, -2.49, 33.74], [-5.53, -0.18, 33.73], [-7.78, -0.7, 31.49], [-6.22, -2.5, 28.94], [-5.51, -0.18, 29.15], [-7.9, -0.95, 26.89], [-5.51, -6.65, 37.99], [-4.76, -4.35, 37.99], [-7.06, -4.82, 35.96], [-5.51, -6.67, 33.74], [-4.76, -4.36, 33.73], [-7.09, -4.83, 31.49], [-5.51, -6.64, 29.27], [-4.73, -4.32, 29.45], [-6.99, -4.96, 27.1], [-2.41, -3.87, 37.99], [-1.66, -1.57, 37.99], [-3.97, -2.03, 35.96], [-2.41, -3.88, 33.74], [-1.66, -1.58, 33.73], [-3.96, -1.99, 31.43], [-2.4, -3.78, 29.1], [-1.65, -1.49, 29.18], [-3.85, -2.02, 26.72], [-12.47, -8.04, 37.99], [-11.72, -5.74, 37.99], [-14.03, -6.21, 35.96], [-12.47, -8.06, 33.74], [-11.72, -5.75, 33.73], [-14.02, -6.18, 31.57], [-12.5, -8.07, 29.34], [-11.74, -5.68, 29.47], [-13.99, -6.06, 27.35], [-8.6, -9.44, 37.99], [-7.85, -7.13, 37.99], [-10.16, -7.6, 35.96], [-8.61, -9.45, 33.74], [-7.85, -7.14, 33.73], [-10.13, -7.61, 31.45], [-8.61, -9.39, 28.58], [-7.88, -7.16, 29.21], [-10.78, -7.43, 26.99]], "relaxed_positions_A": [[-10.9, -9.23, 6.81], [-9.96, -1.46, 6.89], [-7.56, -9.45, 6.97], [-6.14, -7.11, 7.31], [-7.95, -7.65, 7.97], [-10.74, -2.87, 8.0], [-9.74, -8.82, 8.56], [-8.34, -0.96, 8.68], [-8.78, -5.99, 8.76], [-6.26, -4.33, 9.09], [-9.17, -3.02, 9.14], [-6.17, -1.46, 9.2], [-5.42, -6.39, 9.29], [-7.1, -8.38, 9.63], [-10.83, -9.44, 10.28], [-8.07, -4.56, 10.06], [-9.19, -0.77, 10.78], [-10.72, -2.82, 11.06], [-10.14, -7.66, 11.1], [-7.08, -6.0, 11.28], [-9.73, -4.8, 11.39], [-7.42, -3.14, 11.59], [-8.02, -8.0, 11.65], [-6.47, -0.26, 11.92], [-8.13, -1.36, 12.48], [-10.83, -6.23, 12.48], [-9.81, -2.44, 13.06], [-8.23, -4.42, 13.34], [-8.83, -9.31, 13.37], [-6.44, -7.69, 13.59], [-9.15, -6.45, 13.68], [-6.12, -4.82, 13.9], [-5.52, -9.72, 13.93], [-7.1, -1.96, 14.21], [-10.83, -3.04, 14.79], [-8.13, -7.91, 14.79], [-9.15, -4.11, 15.38], [-10.73, -6.1, 15.66], [-10.13, -1.25, 15.69], [-7.1, -9.37, 15.9], [-9.81, -8.12, 16.0], [-7.42, -6.5, 16.22], [-8.02, -1.65, 16.25], [-6.44, -3.63, 16.53], [-8.13, -4.71, 17.11], [-10.83, -9.58, 17.11], [-9.81, -5.79, 17.69], [-8.23, -7.77, 17.97], [-8.83, -2.92, 18.0], [-6.44, -1.3, 18.22], [-9.15, -0.06, 18.31], [-6.12, -8.18, 18.53], [-5.52, -3.33, 18.56], [-7.1, -5.31, 18.84], [-10.83, -6.39, 19.42], [-8.13, -1.52, 19.42], [-9.18, -7.5, 19.99], [-10.71, -9.51, 20.25], [-10.13, -4.61, 20.32], [-7.02, -2.94, 20.52], [-9.78, -1.71, 20.65], [-7.43, -0.08, 20.78], [-8.01, -4.92, 20.86], [-6.42, -7.03, 21.15], [-8.11, -8.07, 21.63], [-10.79, -3.2, 21.83], [-9.75, -9.15, 22.28], [-8.14, -1.37, 22.56], [-8.83, -6.29, 22.66], [-6.5, -4.74, 22.76], [-8.95, -3.43, 22.7], [-6.07, -1.72, 23.07], [-5.67, -6.76, 23.28], [-7.0, -8.76, 23.32], [-5.36, -0.07, 23.95], [-8.14, -4.81, 23.92], [-8.81, -0.66, 24.64], [-10.12, -7.94, 24.83], [-7.21, -6.26, 25.07], [-8.06, -8.42, 25.14], [-5.48, -9.23, 6.81], [-4.55, -1.46, 6.89], [-12.98, -9.45, 6.97], [-11.56, -7.11, 7.31], [-13.37, -7.65, 7.97], [-5.33, -2.87, 8.0], [-15.15, -8.82, 8.56], [-2.92, -0.96, 8.68], [-3.36, -5.99, 8.76], [-11.68, -4.33, 9.09], [-3.75, -3.02, 9.14], [-11.59, -1.46, 9.2], [-10.84, -6.39, 9.29], [-12.51, -8.38, 9.63], [-5.42, -9.44, 10.28], [-2.65, -4.56, 10.06], [-3.77, -0.77, 10.78], [-5.3, -2.82, 11.06], [-4.73, -7.66, 11.1], [-12.5, -6.0, 11.28], [-4.32, -4.8, 11.39], [-2.0, -3.14, 11.59], [-13.44, -8.0, 11.65], [-1.05, -0.26, 11.92], [-2.71, -1.36, 12.48], [-5.42, -6.23, 12.48], [-4.39, -2.44, 13.06], [-2.81, -4.42, 13.34], [-14.24, -9.31, 13.37], [-11.86, -7.69, 13.59], [-3.73, -6.45, 13.68], [-11.54, -4.82, 13.9], [-10.94, -9.72, 13.93], [-1.68, -1.96, 14.21], [-5.42, -3.04, 14.79], [-13.54, -7.91, 14.79], [-3.73, -4.11, 15.38], [-5.31, -6.1, 15.66], [-4.71, -1.25, 15.69], [-12.52, -9.37, 15.9], [-15.23, -8.12, 16.0], [-12.84, -6.5, 16.22], [-2.61, -1.65, 16.25], [-11.86, -3.63, 16.53], [-2.71, -4.71, 17.11], [-5.42, -9.58, 17.11], [-4.39, -5.79, 17.69], [-13.64, -7.77, 17.97], [-3.41, -2.92, 18.0], [-1.03, -1.3, 18.22], [-3.73, -0.06, 18.31], [-11.54, -8.18, 18.53], [-10.94, -3.33, 18.56], [-12.52, -5.31, 18.84], [-5.42, -6.39, 19.42], [-2.71, -1.52, 19.42], [-14.6, -7.48, 20.0], [-5.31, -9.45, 20.3], [-4.71, -4.63, 20.34], [-12.44, -2.96, 20.5], [-4.35, -1.76, 20.63], [-2.01, -0.11, 20.8], [-13.41, -4.91, 20.88], [-11.93, -6.9, 21.11], [-13.52, -8.06, 21.6], [-5.38, -3.24, 21.86], [-15.14, -9.11, 22.4], [-2.78, -1.38, 22.58], [-14.25, -6.44, 23.01], [-11.86, -4.73, 22.81], [-3.51, -3.51, 22.72], [-11.54, -1.79, 23.11], [-10.96, -6.73, 23.12], [-12.33, -8.62, 23.24], [-10.76, -0.22, 24.01], [-13.45, -4.78, 24.03], [-3.6, -0.81, 24.66], [-5.06, -8.12, 25.14], [-12.53, -6.25, 25.27], [-13.73, -8.09, 24.76], [-10.18, -1.02, 38.14], [-14.85, -8.46, 38.14], [-6.32, -8.93, 36.1], [-10.18, -1.04, 33.88], [-14.85, -8.47, 33.88], [-6.38, -8.93, 31.61], [-10.12, -1.09, 29.27], [-14.84, -8.49, 29.76], [-5.79, -8.82, 27.33], [-9.41, -5.2, 38.14], [-8.66, -2.9, 38.14], [-10.96, -3.36, 36.1], [-9.41, -5.21, 33.88], [-8.66, -2.9, 33.88], [-10.97, -3.33, 31.6], [-9.43, -5.22, 29.14], [-8.58, -2.97, 29.47], [-10.97, -3.29, 27.08], [-6.31, -2.42, 38.14], [-5.56, -0.11, 38.14], [-7.87, -0.58, 36.1], [-6.31, -2.43, 33.88], [-5.56, -0.12, 33.88], [-7.81, -0.62, 31.56], [-6.23, -2.45, 28.96], [-5.51, -0.12, 29.34], [-8.03, -1.09, 26.84], [-5.54, -6.59, 38.14], [-4.79, -4.29, 38.14], [-7.09, -4.75, 36.1], [-5.54, -6.6, 33.88], [-4.79, -4.3, 33.88], [-7.12, -4.76, 31.61], [-5.51, -6.57, 29.4], [-4.76, -4.25, 29.6], [-7.01, -5.01, 27.12], [-2.44, -3.81, 38.14], [-1.69, -1.5, 38.14], [-4.0, -1.97, 36.1], [-2.44, -3.82, 33.88], [-1.69, -1.51, 33.88], [-4.01, -1.93, 31.56], [-2.42, -3.7, 29.2], [-1.7, -1.39, 29.44], [-3.83, -1.94, 26.74], [-12.5, -7.98, 38.14], [-11.75, -5.68, 38.14], [-14.06, -6.14, 36.1], [-12.5, -7.99, 33.88], [-11.75, -5.69, 33.88], [-14.06, -6.13, 31.65], [-12.58, -8.04, 29.14], [-11.79, -5.64, 29.5], [-14.05, -5.89, 27.31], [-8.63, -9.37, 38.14], [-7.88, -7.07, 38.14], [-10.19, -7.54, 36.1], [-8.64, -9.39, 33.88], [-7.88, -7.08, 33.88], [-10.2, -7.56, 31.55], [-8.63, -9.3, 28.6], [-7.9, -7.09, 29.41], [-10.66, -7.27, 26.97]], "largest_force_eV_per_A": 0.073}, "notes_on_the_results": {"warnings": ["YScO₃'s bare levels, and so the dipole, are those of its partly filled plane, and may be far from a real surface's. So may the line-up, where the crystals hardly bond."]}, "run_times": ["structure search with the learned potential PET-MAD and D3 (223 atoms): 751 s on 16 vCPUs (AMD EPYC).", "r²SCAN+rVV10 potentials and edges of a bulk crystal in our DFT code (20 atoms): 13 s on 16 vCPUs (AMD EPYC).", "HSE06 band edges of a bulk crystal in our DFT code (20 atoms): 14 s on 60 vCPUs (AMD EPYC).", "r²SCAN+rVV10 relaxation of a slab in our DFT code, 4 runs (160 to 223 atoms): 82 to 2,526 s each on 16 vCPUs (AMD EPYC, Intel Xeon).", "r²SCAN+rVV10 single point of a slab in our DFT code, 2 runs (223 atoms): 482 to 656 s each on 60 vCPUs (Intel Xeon).", "r²SCAN+rVV10 single point of a slab in our DFT code, 2 runs (160 atoms): 139 to 296 s each on 16 vCPUs (AMD EPYC, Intel Xeon).", "r²SCAN+rVV10 relaxation of a slab in our DFT code, 4 runs (63 to 223 atoms): 368 to 10,998 s each on 16 vCPUs (Intel Xeon).", "r²SCAN+rVV10 single point of a slab in our DFT code, 2 runs (63 atoms): 438 to 711 s each on 16 vCPUs (Intel Xeon).", "r²SCAN+rVV10 single point of a slab in our DFT code (223 atoms): 3,213 s on 60 vCPUs (Intel Xeon)."]}